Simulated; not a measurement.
{"series": "Fe clusters on bare RuO₂(110)", "what_changes": "the number of atoms", "about": "These values are gathered from the members' own records, and the series may have further members that aren't given here. A pair of members is compared in the methods that have both. The methods disagree on it if two put it in opposite orders, each by more than any stated margin, and it's otherwise too close to tell if one is within that margin. Signs are counted likewise. A percentage is null where the mean size is within the margin. Agreement between methods doesn't show that they're right.", "quantities": [{"quantity": "heaped less flat, for the whole cluster (positive if flat is lower), in eV", "methods_and_checks": ["Slab DFT in our DFT code, on the lowest flat and heaped clusters that a search with learned potentials and DFT found. Each semilocal method relaxed those, and any hybrid's or VASP's values are single points. A positive binding is a gain. One that breaks or much stretches a bond of the slab counts as reacted, and is used only where no other was found, or where most clusters react. A cluster is heaped if an atom sits on top of others, or stands over 1.2 Å above one and clearly further from the slab, so an upright one counts. Any other is called flat, and can be tilted, puckered or even three-dimensional. Either may be a saddle. This method missed our own marks against measurements. In r²SCAN+rVV10, dimers' binding on metals had a median error of 47% (0.09 eV; always guessing the measured median gives 34%), too strong in 6 of 14, with the right sign in 10 of 11 changes over 0.1 eV. Lone atoms' binding, nearly all on metals, had a median error of 26% (0.53 eV; always guessing the measured median gives 15%), too strong in 21 of 26, with the right sign in 48 of 62 changes over 0.1 eV. Whether the flat cluster of six is the lower gave the observed wetting in 50 of 59 pairs, and wrongly said 'wets' in 9 and 'does not wet' in 0, while guessing that metals alone are wetted gets 50. No nitride, silica or passivated face was among these. The search can miss a form's lowest cluster, and the slab, its mesh or a sheet's cell can be too small. A search of twice the effort from another seed, on 25 random pairs whose surface mostly stays intact, ended over 0.1 eV lower for 8 of 129 structures and as much higher for 1 (by at most 1.2 eV, or 11% of that one's binding against free atoms). It found 6 forms that the first hadn't, and missed 3. With a denser mesh (and a metal one layer thicker) or a wider sheet, the binding per atom of 12 clusters of four against free atoms moved by at most 0.09 eV (2%). Heaped less flat moved by at most 0.11 eV (10% of its mean size), but for one case whose new search missed the lowest heap, by 2.0 eV."], "members": [{"member": "2 atoms", "note": "Its own record lists doubts.", "PBEsol": 2.38, "r²SCAN+rVV10": 2.59, "RPBE": 1.63}, {"member": "3 atoms", "note": "A reacted structure lies 0.5 eV lower in PBEsol. Its own record lists doubts.", "PBEsol": 1.72, "r²SCAN+rVV10": 1.97, "RPBE": 1.13}, {"member": "4 atoms", "note": "Its own record lists doubts.", "PBEsol": 0.77, "r²SCAN+rVV10": 1.18, "RPBE": 0.55}, {"member": "5 atoms", "note": "Its own record lists doubts.", "PBEsol": -0.23, "r²SCAN+rVV10": 0.27, "RPBE": -0.33}, {"member": "6 atoms", "note": "Its own record lists doubts.", "PBEsol": 0.25, "r²SCAN+rVV10": 0.87, "RPBE": 0.0}], "agreement": {"margin": 0.05, "r²SCAN+rVV10 against PBEsol": {"on_each_member's_sign": {"agree": 4, "disagree": 1}, "on_each_pair's_order": {"agree": 10, "disagree": 0}, "mean_difference": 0.398, "mean_absolute_difference_as_percent_of_the_mean_size": 37.2, "mean_absolute_difference_in_changes_between_members_as_percent_of_their_mean_size": 16.0}, "RPBE against PBEsol": {"on_each_member's_sign": {"agree": 4, "disagree": 0, "too_close_to_tell": 1}, "on_each_pair's_order": {"agree": 10, "disagree": 0}, "mean_difference": -0.382, "mean_absolute_difference_as_percent_of_the_mean_size": 35.7, "mean_absolute_difference_in_changes_between_members_as_percent_of_their_mean_size": 25.0}}}, {"quantity": "binding of the last atom, against a lone adatom, in eV", "methods_and_checks": ["Slab DFT in our DFT code, on the lowest flat and heaped clusters that a search with learned potentials and DFT found. Each semilocal method relaxed those, and any hybrid's or VASP's values are single points. A positive binding is a gain. One that breaks or much stretches a bond of the slab counts as reacted, and is used only where no other was found, or where most clusters react. A cluster is heaped if an atom sits on top of others, or stands over 1.2 Å above one and clearly further from the slab, so an upright one counts. Any other is called flat, and can be tilted, puckered or even three-dimensional. Either may be a saddle. This method missed our own marks against measurements. In r²SCAN+rVV10, dimers' binding on metals had a median error of 47% (0.09 eV; always guessing the measured median gives 34%), too strong in 6 of 14, with the right sign in 10 of 11 changes over 0.1 eV. Lone atoms' binding, nearly all on metals, had a median error of 26% (0.53 eV; always guessing the measured median gives 15%), too strong in 21 of 26, with the right sign in 48 of 62 changes over 0.1 eV. Whether the flat cluster of six is the lower gave the observed wetting in 50 of 59 pairs, and wrongly said 'wets' in 9 and 'does not wet' in 0, while guessing that metals alone are wetted gets 50. No nitride, silica or passivated face was among these. The search can miss a form's lowest cluster, and the slab, its mesh or a sheet's cell can be too small. A search of twice the effort from another seed, on 25 random pairs whose surface mostly stays intact, ended over 0.1 eV lower for 8 of 129 structures and as much higher for 1 (by at most 1.2 eV, or 11% of that one's binding against free atoms). It found 6 forms that the first hadn't, and missed 3. With a denser mesh (and a metal one layer thicker) or a wider sheet, the binding per atom of 12 clusters of four against free atoms moved by at most 0.09 eV (2%). Heaped less flat moved by at most 0.11 eV (10% of its mean size), but for one case whose new search missed the lowest heap, by 2.0 eV."], "members": [{"member": "2 atoms", "note": "Its own record lists doubts.", "PBEsol": 0.48, "r²SCAN+rVV10": 0.12, "RPBE": -0.1}, {"member": "3 atoms", "note": "A reacted structure lies 0.5 eV lower in PBEsol. Its own record lists doubts.", "PBEsol": 0.72, "r²SCAN+rVV10": 0.42, "RPBE": 0.38}, {"member": "4 atoms", "note": "Its own record lists doubts.", "PBEsol": 0.74, "r²SCAN+rVV10": 0.29, "RPBE": 0.4}, {"member": "5 atoms", "note": "Its own record lists doubts.", "PBEsol": 0.6, "r²SCAN+rVV10": 0.48, "RPBE": 0.31}, {"member": "6 atoms", "note": "Its own record lists doubts.", "PBEsol": 0.53, "r²SCAN+rVV10": 0.37, "RPBE": -0.02}], "agreement": {"margin": 0.05, "r²SCAN+rVV10 against PBEsol": {"on_each_member's_sign": {"agree": 5, "disagree": 0}, "on_each_pair's_order": {"agree": 4, "disagree": 3, "too_close_to_tell": 3}, "mean_difference": -0.278, "mean_absolute_difference_as_percent_of_the_mean_size": 45.3, "mean_absolute_difference_in_changes_between_members_as_percent_of_their_mean_size": 121.1}, "RPBE against PBEsol": {"on_each_member's_sign": {"agree": 3, "disagree": 1, "too_close_to_tell": 1}, "on_each_pair's_order": {"agree": 8, "disagree": 0, "too_close_to_tell": 2}, "mean_difference": -0.42, "mean_absolute_difference_as_percent_of_the_mean_size": 68.4, "mean_absolute_difference_in_changes_between_members_as_percent_of_their_mean_size": 111.3}}}, {"quantity": "energy per atom over the bulk metal, in eV", "methods_and_checks": ["Slab DFT in our DFT code, on the lowest flat and heaped clusters that a search with learned potentials and DFT found. Each semilocal method relaxed those, and any hybrid's or VASP's values are single points. A positive binding is a gain. One that breaks or much stretches a bond of the slab counts as reacted, and is used only where no other was found, or where most clusters react. A cluster is heaped if an atom sits on top of others, or stands over 1.2 Å above one and clearly further from the slab, so an upright one counts. Any other is called flat, and can be tilted, puckered or even three-dimensional. Either may be a saddle. This method missed our own marks against measurements. In r²SCAN+rVV10, dimers' binding on metals had a median error of 47% (0.09 eV; always guessing the measured median gives 34%), too strong in 6 of 14, with the right sign in 10 of 11 changes over 0.1 eV. Lone atoms' binding, nearly all on metals, had a median error of 26% (0.53 eV; always guessing the measured median gives 15%), too strong in 21 of 26, with the right sign in 48 of 62 changes over 0.1 eV. Whether the flat cluster of six is the lower gave the observed wetting in 50 of 59 pairs, and wrongly said 'wets' in 9 and 'does not wet' in 0, while guessing that metals alone are wetted gets 50. No nitride, silica or passivated face was among these. The search can miss a form's lowest cluster, and the slab, its mesh or a sheet's cell can be too small. A search of twice the effort from another seed, on 25 random pairs whose surface mostly stays intact, ended over 0.1 eV lower for 8 of 129 structures and as much higher for 1 (by at most 1.2 eV, or 11% of that one's binding against free atoms). It found 6 forms that the first hadn't, and missed 3. With a denser mesh (and a metal one layer thicker) or a wider sheet, the binding per atom of 12 clusters of four against free atoms moved by at most 0.09 eV (2%). Heaped less flat moved by at most 0.11 eV (10% of its mean size), but for one case whose new search missed the lowest heap, by 2.0 eV."], "members": [{"member": "2 atoms", "note": "Its own record lists doubts.", "PBEsol": 1.12, "r²SCAN+rVV10": 0.67, "RPBE": 0.98}, {"member": "3 atoms", "note": "A reacted structure lies 0.5 eV lower in PBEsol. Its own record lists doubts.", "PBEsol": 0.96, "r²SCAN+rVV10": 0.55, "RPBE": 0.84}, {"member": "4 atoms", "note": "Its own record lists doubts.", "PBEsol": 0.88, "r²SCAN+rVV10": 0.52, "RPBE": 0.76}, {"member": "5 atoms", "note": "Its own record lists doubts.", "PBEsol": 0.85, "r²SCAN+rVV10": 0.47, "RPBE": 0.74}, {"member": "6 atoms", "note": "Its own record lists doubts.", "PBEsol": 0.85, "r²SCAN+rVV10": 0.45, "RPBE": 0.77}], "agreement": {"margin": 0.04, "r²SCAN+rVV10 against PBEsol": {"on_each_member's_sign": {"agree": 5, "disagree": 0}, "on_each_pair's_order": {"agree": 6, "disagree": 0, "too_close_to_tell": 4}, "mean_difference": -0.4, "mean_absolute_difference_as_percent_of_the_mean_size": 42.9, "mean_absolute_difference_in_changes_between_members_as_percent_of_their_mean_size": 32.3}, "RPBE against PBEsol": {"on_each_member's_sign": {"agree": 5, "disagree": 0}, "on_each_pair's_order": {"agree": 7, "disagree": 0, "too_close_to_tell": 3}, "mean_difference": -0.114, "mean_absolute_difference_as_percent_of_the_mean_size": 12.2, "mean_absolute_difference_in_changes_between_members_as_percent_of_their_mean_size": 20.0}}}]}